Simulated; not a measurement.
{"material": "I-4 Ni₃P(110) on C2/m In₂Ge₂O₇(110)", "family": "metals on semiconductors and insulators", "design": {"substrate": "In2Ge2O7", "film": "Ni3P", "fit": 1}, "method": "One abrupt interface between two stoichiometric slabs in vacuum, at 0 K, with the film strained to the substrate. Indices are on the axes of each space group's standard setting. Each crystal was relaxed beforehand in r²SCAN+rVV10 in VASP. The learned potential PET-MAD ranked its faces and endings, and with D3 chose the arrangement, and but for magnetic metals and some other magnets set the film's thinning and inner displacements and each slab's far face, which DFT holds as they are. r²SCAN+rVV10 in our DFT code (PAW, 480 eV, dipole correction) relaxed up to 6 Å on each side of the interface, and the same atoms of each slab alone, for up to three pairs of endings. The values are those of the pair with the highest work of separation less the cost of its two cuts, which is the potential's less what the bare slabs gain in DFT. Band edges are those of the unstrained bulk crystals in HSE06, plus any spin–orbit shift from r²SCAN in VASP, lined up by the atoms' potentials in each slab's middle, and followed to the interface along any field there.", "check_against_measurements": {"summary": "The barriers were compared with published measurements on 249 pairs, whatever face was measured and with a pair's two barriers related by its measured gap, and were 0.45 eV off for electrons and 0.53 for holes (root mean square), with the largest misses on wide gaps. Their differences between two substrates under one metal beat predicting none, though for electrons only narrowly without the gaps of over 5 eV, but those between two metals on one substrate didn't: they were 0.44 eV off against 0.38, though 70% of those measured at 0.2 eV or more had the right sign. The works were compared with those of 62 pairs, mostly from liquid drops on ceramics or glass and then raised by 28% (the median by which the solid metals' calculated surface energies exceed their liquids' measured surface tensions), and were 0.76 J/m² too high on average, most of all on nitrides, SiC and diamond, and their differences were worse than predicting none (1.04 against 0.54 J/m²). The dipole is unchecked. Where two metals' barriers were calculated to differ by 0.65 eV or more, the measured difference was typically a third of that, so a ranking of metals is the calculation's, and may not hold in real contacts. The 25 electron barriers that were calculated at 0.6 eV or less, with 1.5 eV or more for holes, were 0.5 eV too low on average. About a fifth of the library was added after this comparison: most of its magnets, ordered alloys and semimetals, every crystal of over 24 atoms, and those with Pr, Nd or a noble gas. Eleven electron barriers with those metals, seven of them Cr's, were then 0.77 eV off, or 0.43 without Cr on BN, which was 2.2 eV too low. Three more were stopped unfinished.", "properties": {"electron barrier": {"bar": "missed, with an error in a change of substrate of 0.63 eV, against a bar of 0.40 and 1.31 for predicting no change", "least_change_taken_as_resolved": "0.65 eV"}, "hole barrier": {"bar": "missed, with an error in a change of substrate of 0.80 eV, against a bar of 0.40 and 1.71 for predicting no change", "least_change_taken_as_resolved": "0.8 eV"}}, "failed": {"a barrier's change between two metals on one substrate": "an error of 0.44 eV, against a bar of 0.40 and 0.38 for predicting no change", "work of separation": "an error in a change of 1.04 J/m², against a bar of 0.45 and 0.54 for predicting no change"}}, "known_limit": "Against measurements of liquid metals on crystals with a gap, this method's works of separation did worse than predicting no change. They are those of ideal, clean faces, and can be many times the measured ones, above all on diamond, SiC and nitrides.", "warnings": ["Nothing tests how far the two crystals would react in time, or whether this interface could be grown. Other faces, endings or oxygen contents can give very different values."], "substrate": {"formula": "In2Ge2O7", "space_group": "C2/m", "lattice_lengths_A": [6.693, 8.808, 4.938], "face": "(110)", "cells_in_the_ending": 1, "outer_planes_before_relaxing": "O₂, In at 0.5 Å, Ge at 0.9 Å, O at 1.8 Å", "on_the_relaxed_bare_face": "each element's outermost atom lies at a depth of 0.0 Å for O, 0.8 Å for In and 1.0 Å for Ge", "hse06_gap_eV": 3.88, "r2scan_rvv10_gap_without_spin_orbit_coupling_eV": 2.72, "spin_orbit_coupling_included": true, "bare_ionisation_energy_eV": 8.88, "bare_electron_affinity_eV": 5.01}, "film": {"formula": "Ni3P", "space_group": "I-4", "lattice_lengths_A": [8.844, 8.844, 4.317], "face": "(110)", "cells_in_the_ending": 1, "outer_planes_before_relaxing": "Ni₂, NiP at 0.4 Å, P at 1.0 Å, Ni at 1.3 Å", "on_the_relaxed_bare_face": "each element's outermost atom lies at a depth of 0.0 Å for Ni and 0.1 Å for P", "note": "The lattice lengths are the unstrained crystal's, and the bare levels the strained film's.", "bare_work_function_eV": 4.89}, "fit": "3 cells of Ni₃P(110) on 3 of In₂Ge₂O₇(110), with [1-11] along [1-12], in 81.3 Å² and 228 atoms; the film is strained by +4.9% and −4.4% in the plane and +0.3% along its normal", "values": {"electron_barrier_eV": 0.57, "hole_barrier_eV": 3.3, "work_of_separation_J_per_m2": 1.31, "shortest_distance_across_A": 1.96, "interface_dipole_eV": -0.69}, "standard_errors": {}, "definitions": {"electron_barrier_eV": "The substrate's conduction edge less the Fermi level.", "hole_barrier_eV": "The Fermi level less the substrate's valence edge.", "work_of_separation_J_per_m2": "The energy to part the interface into two relaxed slabs, with the film still strained.", "shortest_distance_across_A": "The shortest distance between an atom of the substrate and one of the film.", "interface_dipole_eV": "How far joining raises the film's levels against the substrate's, from where a common vacuum level puts them."}, "search": ["the learned potential PET-MAD, with D3's dispersion, relaxed 32 placings, and has a work of separation of 1.40 J/m² for this one", "In₂Ge₂O₇ ends, before relaxing and in one cell of its face, in O₂, In at 0.5 Å, Ge at 0.9 Å, O at 1.8 Å", "Ni₃P ends, before relaxing and in one cell of its face, in Ni₂, NiP at 0.4 Å, P at 1.0 Å, Ni at 1.3 Å"], "other_endings": [], "bonding": "shortest distance across 1.96 Å (Ni–O, the film's atom first); contacts within 1.17 times their covalent radii and 0.7 Å of both atoms' shortest: Ni–O 7.4 per nm² at 1.96–2.11 Å, Ni–In 3.7 per nm² at 2.56–2.76 Å", "structure": {"cell_A": [[4.224, 5.485, 0.0], [-10.591, 5.485, 0.0], [0.0, 0.0, 46.08]], "symbols": "O O In Ge O O O Ge In O O O O In Ge O O O Ge In O O O O In Ge O O O Ge In O O O O In Ge O O O Ge In O O O O In Ge O O O Ge In O O O O In Ge O O O Ge In O O O O In Ge O O O Ge In O O O O In Ge O O O Ge In O O O O In Ge O O O Ge In O O O O In Ge O O O Ge In O O O O In Ge O O O Ge In O O O O In Ge O O O Ge In O O Ni Ni P Ni P Ni Ni Ni Ni Ni Ni P Ni P Ni Ni Ni Ni P Ni P Ni Ni Ni Ni Ni Ni P Ni P Ni Ni Ni Ni P Ni P Ni Ni Ni Ni Ni Ni P Ni P Ni Ni Ni Ni P Ni P Ni Ni Ni Ni Ni Ni P Ni P Ni Ni Ni Ni P Ni P Ni Ni Ni Ni Ni Ni P Ni P Ni Ni Ni Ni P Ni P Ni Ni Ni Ni Ni Ni P Ni P Ni Ni", "substrate_atoms": 132, "positions_from_the_learned_potential_A": [[-5.83, 8.1, 6.63], [-2.68, 5.63, 6.89], [-4.39, 9.38, 7.41], [-1.86, 7.0, 7.61], [-3.03, 8.08, 8.44], [-0.75, 6.45, 8.85], [-5.04, 9.56, 9.38], [-10.19, 5.36, 10.14], [-3.59, 8.35, 10.51], [-4.31, 6.45, 11.13], [-6.65, 4.68, 10.93], [-4.79, 9.39, 12.0], [-2.15, 7.56, 12.02], [-2.86, 5.63, 12.55], [-5.4, 3.22, 12.92], [-6.37, 4.42, 13.76], [-5.33, 7.79, 14.15], [-3.56, 5.68, 14.54], [-4.53, 6.88, 15.39], [-7.08, 4.48, 15.76], [-3.56, 8.03, 16.29], [-0.93, 6.2, 16.3], [-3.36, 5.49, 17.25], [-5.66, 3.66, 17.27], [-2.14, 7.21, 17.8], [-5.4, 10.3, 18.17], [-5.66, 6.01, 19.01], [-4.61, 9.38, 19.4], [-2.85, 7.27, 19.79], [-3.82, 8.47, 20.64], [-1.43, 6.06, 21.01], [-7.07, 4.14, 21.54], [-5.15, 7.79, 21.56], [-2.56, 6.98, 22.66], [-9.9, 5.27, 22.39], [-5.64, 3.33, 23.05], [-3.97, 6.27, 23.41], [-4.86, 7.51, 24.27], [-8.35, 5.1, 24.35], [-6.17, 3.69, 25.14], [-7.42, 4.76, 25.75], [-5.48, 7.74, 26.24], [-1.99, 6.16, 26.56], [-4.34, 9.43, 26.78], [-0.17, 2.61, 6.63], [-7.62, 5.63, 6.89], [1.26, 3.89, 7.41], [-6.8, 7.0, 7.61], [-7.97, 8.08, 8.44], [-5.68, 6.45, 8.85], [0.61, 4.07, 9.38], [-0.31, 5.36, 10.14], [2.07, 2.87, 10.51], [-9.25, 6.45, 11.13], [3.22, 4.68, 10.93], [0.87, 3.91, 12.0], [-7.09, 7.56, 12.02], [-7.79, 5.63, 12.55], [-6.12, 8.71, 12.92], [-7.09, 9.91, 13.76], [0.33, 2.31, 14.15], [-8.5, 5.68, 14.54], [-9.47, 6.88, 15.39], [2.8, 4.48, 15.76], [-8.5, 8.03, 16.29], [-5.86, 6.2, 16.3], [-8.3, 5.49, 17.25], [-6.37, 9.14, 17.27], [-7.08, 7.21, 17.8], [0.25, 4.81, 18.17], [-0.01, 0.53, 19.01], [1.04, 3.9, 19.4], [-7.79, 7.27, 19.79], [1.83, 2.98, 20.64], [-6.37, 6.06, 21.01], [2.8, 4.14, 21.54], [0.5, 2.3, 21.56], [-7.54, 7.07, 22.57], [0.05, 5.26, 22.45], [-6.3, 8.82, 23.0], [-8.95, 6.39, 23.34], [0.74, 2.08, 24.28], [1.61, 5.46, 24.72], [-6.89, 8.94, 25.03], [2.7, 4.67, 25.8], [0.08, 2.39, 26.26], [-6.87, 6.19, 26.59], [1.66, 3.8, 26.91], [-0.89, 8.1, 6.63], [2.26, 5.63, 6.89], [-3.68, 3.89, 7.41], [-1.14, 1.52, 7.61], [-2.31, 2.59, 8.44], [-0.03, 0.96, 8.85], [-4.33, 4.07, 9.38], [-5.25, 5.36, 10.14], [-2.87, 2.87, 10.51], [0.63, 6.45, 11.13], [-1.71, 4.68, 10.93], [-4.07, 3.91, 12.0], [-1.44, 2.07, 12.02], [2.08, 5.63, 12.55], [-0.46, 3.22, 12.92], [-1.44, 4.42, 13.76], [-0.39, 7.79, 14.15], [1.38, 5.68, 14.54], [0.4, 6.88, 15.39], [-2.14, 4.48, 15.76], [-2.85, 2.55, 16.29], [-0.21, 0.71, 16.3], [1.58, 5.49, 17.25], [-0.72, 3.66, 17.27], [-1.43, 1.73, 17.8], [-4.69, 4.81, 18.17], [-0.72, 6.01, 19.01], [-3.9, 3.9, 19.4], [-2.13, 1.78, 19.79], [-3.11, 2.98, 20.64], [-0.71, 0.58, 21.01], [-2.13, 4.14, 21.54], [-4.44, 2.3, 21.56], [-1.9, 1.61, 22.6], [-4.94, 5.23, 22.4], [-0.67, 3.35, 23.0], [0.93, 6.41, 23.43], [-0.08, 7.56, 24.29], [-3.56, 4.99, 24.56], [-1.0, 3.83, 25.04], [-2.36, 4.65, 25.76], [-0.68, 7.89, 26.31], [-0.51, 0.29, 26.68], [-3.0, 3.36, 26.78], [-1.99, 1.54, 39.45], [-0.23, 6.41, 39.44], [-3.67, 2.97, 39.29], [-1.76, 4.13, 39.19], [-0.18, 2.61, 38.91], [0.7, 4.57, 38.35], [2.89, 5.99, 37.39], [0.77, 7.11, 37.31], [-1.18, 5.66, 37.05], [-1.22, 3.12, 36.91], [0.99, 4.72, 35.97], [-3.15, 2.98, 35.67], [-1.69, 1.39, 35.09], [0.14, 2.86, 35.17], [0.15, 6.6, 34.74], [-1.41, 4.41, 34.71], [-3.12, 3.16, 33.42], [0.71, 4.45, 33.39], [1.6, 6.48, 32.95], [-0.63, 2.25, 33.08], [-1.34, 4.26, 32.47], [-0.37, 6.27, 32.1], [-2.3, 2.41, 31.16], [1.91, 5.35, 31.08], [0.01, 3.87, 30.86], [-2.26, 4.96, 30.66], [0.01, 6.57, 29.73], [-2.1, 1.23, 29.3], [-2.68, 3.37, 28.72], [-0.84, 4.68, 29.0], [1.25, 4.77, 28.54], [-0.34, 2.56, 28.76], [-4.11, 5.2, 39.45], [-6.58, 4.58, 39.44], [-5.79, 6.63, 39.29], [-3.88, 7.79, 39.19], [-2.3, 6.27, 38.91], [-1.42, 8.23, 38.35], [-3.46, 4.16, 37.39], [-5.58, 5.28, 37.31], [-3.3, 9.32, 37.05], [-3.34, 6.77, 36.91], [-5.35, 2.89, 35.97], [-5.27, 6.64, 35.67], [-3.82, 5.05, 35.09], [-1.98, 6.52, 35.17], [-6.2, 4.77, 34.74], [-3.54, 8.06, 34.71], [-5.25, 6.82, 33.44], [-1.4, 8.09, 33.39], [-4.75, 4.65, 32.98], [-2.74, 5.89, 33.09], [-3.44, 7.91, 32.49], [-6.72, 4.44, 32.11], [-4.43, 6.05, 31.24], [-4.43, 3.51, 31.12], [-2.14, 7.46, 30.84], [-4.35, 8.68, 30.75], [-6.34, 4.87, 29.77], [-4.2, 4.97, 29.31], [-4.76, 7.1, 28.88], [-2.95, 8.37, 29.03], [-5.12, 3.01, 28.77], [-2.38, 6.21, 28.53], [-6.23, 8.85, 39.45], [1.89, 2.75, 39.44], [2.68, 4.8, 39.29], [0.37, 0.48, 39.19], [-4.42, 9.93, 38.91], [-7.77, 6.4, 38.35], [-5.58, 7.82, 37.39], [-7.7, 8.93, 37.31], [0.94, 2.0, 37.05], [-5.47, 10.43, 36.91], [-7.48, 6.55, 35.97], [3.2, 4.81, 35.67], [-5.94, 8.71, 35.09], [-8.33, 4.69, 35.17], [2.27, 2.95, 34.74], [-9.88, 6.24, 34.71], [3.22, 4.99, 33.42], [-7.74, 6.27, 33.39], [-6.86, 8.31, 32.94], [-4.86, 9.56, 33.1], [-9.77, 6.09, 32.5], [1.74, 2.62, 32.14], [-6.53, 9.73, 31.18], [-6.54, 7.2, 31.04], [-8.46, 5.72, 30.83], [-0.14, 1.28, 30.75], [2.16, 2.96, 29.83], [-6.32, 8.64, 29.27], [3.75, 5.32, 28.68], [-9.27, 6.6, 29.0], [-7.2, 6.74, 28.47], [-4.49, 9.92, 28.66]], "relaxed_positions_A": [[-5.83, 8.1, 6.63], [-2.68, 5.63, 6.89], [-4.39, 9.38, 7.41], [-1.86, 7.0, 7.61], [-3.03, 8.08, 8.44], [-0.75, 6.45, 8.85], [-5.04, 9.56, 9.38], [-10.19, 5.36, 10.14], [-3.59, 8.35, 10.51], [-4.31, 6.45, 11.13], [-6.65, 4.68, 10.93], [-4.79, 9.39, 12.0], [-2.15, 7.56, 12.02], [-2.86, 5.63, 12.55], [-5.4, 3.22, 12.92], [-6.37, 4.42, 13.76], [-5.33, 7.79, 14.15], [-3.56, 5.68, 14.54], [-4.53, 6.88, 15.39], [-7.08, 4.48, 15.76], [-3.56, 8.03, 16.29], [-0.93, 6.2, 16.3], [-3.36, 5.49, 17.25], [-5.66, 3.66, 17.27], [-2.14, 7.21, 17.8], [-5.4, 10.3, 18.17], [-5.66, 6.01, 19.01], [-4.61, 9.38, 19.4], [-2.85, 7.27, 19.79], [-3.82, 8.47, 20.64], [-1.43, 6.06, 21.01], [-7.07, 4.14, 21.54], [-5.15, 7.79, 21.56], [-2.56, 6.99, 22.64], [-9.9, 5.26, 22.38], [-5.62, 3.32, 23.07], [-3.95, 6.24, 23.4], [-4.84, 7.45, 24.27], [-8.27, 5.02, 24.28], [-6.13, 3.68, 25.15], [-7.4, 4.75, 25.74], [-5.42, 7.7, 26.27], [-2.01, 6.13, 26.52], [-4.35, 9.45, 26.77], [-0.17, 2.61, 6.63], [-7.62, 5.63, 6.89], [1.26, 3.89, 7.41], [-6.8, 7.0, 7.61], [-7.97, 8.08, 8.44], [-5.68, 6.45, 8.85], [0.61, 4.07, 9.38], [-0.31, 5.36, 10.14], [2.07, 2.87, 10.51], [-9.25, 6.45, 11.13], [3.22, 4.68, 10.93], [0.87, 3.91, 12.0], [-7.09, 7.56, 12.02], [-7.79, 5.63, 12.55], [-6.12, 8.71, 12.92], [-7.09, 9.91, 13.76], [0.33, 2.31, 14.15], [-8.5, 5.68, 14.54], [-9.47, 6.88, 15.39], [2.8, 4.48, 15.76], [-8.5, 8.03, 16.29], [-5.86, 6.2, 16.3], [-8.3, 5.49, 17.25], [-6.37, 9.14, 17.27], [-7.08, 7.21, 17.8], [0.25, 4.81, 18.17], [-0.01, 0.53, 19.01], [1.04, 3.9, 19.4], [-7.79, 7.27, 19.79], [1.83, 2.98, 20.64], [-6.37, 6.06, 21.01], [2.8, 4.14, 21.54], [0.5, 2.3, 21.56], [-7.53, 7.07, 22.55], [0.05, 5.25, 22.41], [-6.29, 8.81, 23.04], [-8.92, 6.35, 23.34], [0.77, 2.04, 24.27], [1.71, 5.25, 24.52], [-6.83, 8.92, 25.08], [2.72, 4.66, 25.79], [0.15, 2.38, 26.26], [-6.89, 6.2, 26.56], [1.62, 3.87, 26.9], [-0.89, 8.1, 6.63], [2.26, 5.63, 6.89], [-3.68, 3.89, 7.41], [-1.14, 1.52, 7.61], [-2.31, 2.59, 8.44], [-0.03, 0.96, 8.85], [-4.33, 4.07, 9.38], [-5.25, 5.36, 10.14], [-2.87, 2.87, 10.51], [0.63, 6.45, 11.13], [-1.71, 4.68, 10.93], [-4.07, 3.91, 12.0], [-1.44, 2.07, 12.02], [2.08, 5.63, 12.55], [-0.46, 3.22, 12.92], [-1.44, 4.42, 13.76], [-0.39, 7.79, 14.15], [1.38, 5.68, 14.54], [0.4, 6.88, 15.39], [-2.14, 4.48, 15.76], [-2.85, 2.55, 16.29], [-0.21, 0.71, 16.3], [1.58, 5.49, 17.25], [-0.72, 3.66, 17.27], [-1.43, 1.73, 17.8], [-4.69, 4.81, 18.17], [-0.72, 6.01, 19.01], [-3.9, 3.9, 19.4], [-2.13, 1.78, 19.79], [-3.11, 2.98, 20.64], [-0.71, 0.58, 21.01], [-2.13, 4.14, 21.54], [-4.44, 2.3, 21.56], [-1.9, 1.62, 22.58], [-4.93, 5.22, 22.37], [-0.65, 3.34, 23.01], [0.97, 6.36, 23.41], [-0.05, 7.49, 24.31], [-3.5, 4.9, 24.46], [-0.98, 3.79, 25.04], [-2.37, 4.61, 25.75], [-0.68, 7.84, 26.32], [-0.57, 0.35, 26.68], [-3.05, 3.36, 26.77], [-2.0, 1.53, 39.47], [-0.25, 6.4, 39.46], [-3.68, 2.96, 39.31], [-1.77, 4.12, 39.21], [-0.19, 2.6, 38.93], [0.69, 4.56, 38.37], [2.88, 5.97, 37.41], [0.76, 7.09, 37.33], [-1.19, 5.65, 37.07], [-1.23, 3.1, 36.93], [0.98, 4.71, 35.99], [-3.16, 2.97, 35.69], [-1.71, 1.38, 35.11], [0.13, 2.85, 35.19], [0.13, 6.59, 34.76], [-1.42, 4.4, 34.73], [-3.14, 3.15, 33.44], [0.69, 4.44, 33.41], [1.6, 6.48, 32.97], [-0.64, 2.24, 33.09], [-1.35, 4.27, 32.48], [-0.37, 6.28, 32.11], [-2.31, 2.41, 31.2], [1.89, 5.35, 31.09], [-0.0, 3.89, 30.88], [-2.27, 4.98, 30.65], [0.02, 6.59, 29.74], [-2.08, 1.26, 29.3], [-2.68, 3.39, 28.75], [-0.83, 4.7, 28.98], [1.28, 4.8, 28.59], [-0.32, 2.59, 28.77], [-4.12, 5.18, 39.47], [-6.59, 4.57, 39.46], [-5.8, 6.61, 39.31], [-3.89, 7.78, 39.21], [-2.31, 6.26, 38.93], [-1.43, 8.21, 38.37], [-3.47, 4.15, 37.41], [-5.59, 5.27, 37.33], [-3.32, 9.3, 37.07], [-3.35, 6.76, 36.93], [-5.37, 2.88, 35.99], [-5.28, 6.62, 35.69], [-3.83, 5.04, 35.11], [-2.0, 6.5, 35.19], [-6.21, 4.76, 34.76], [-3.55, 8.05, 34.73], [-5.27, 6.82, 33.46], [-1.43, 8.08, 33.4], [-4.76, 4.64, 32.99], [-2.75, 5.89, 33.09], [-3.46, 7.91, 32.49], [-6.73, 4.44, 32.1], [-4.45, 6.05, 31.25], [-4.45, 3.5, 31.14], [-2.15, 7.46, 30.84], [-4.37, 8.68, 30.73], [-6.34, 4.89, 29.76], [-4.19, 4.98, 29.3], [-4.76, 7.09, 28.87], [-2.96, 8.37, 29.02], [-5.12, 3.02, 28.8], [-2.38, 6.21, 28.52], [-6.24, 8.84, 39.47], [1.88, 2.74, 39.46], [2.67, 4.78, 39.31], [0.35, 0.46, 39.21], [-4.43, 9.92, 38.93], [-7.78, 6.39, 38.37], [-5.59, 7.8, 37.41], [-7.71, 8.92, 37.33], [0.93, 1.99, 37.07], [-5.48, 10.42, 36.93], [-7.49, 6.53, 35.99], [3.19, 4.8, 35.69], [-5.95, 8.7, 35.11], [-8.34, 4.68, 35.19], [2.26, 2.93, 34.76], [-9.89, 6.22, 34.73], [3.21, 4.98, 33.44], [-7.76, 6.26, 33.39], [-6.86, 8.31, 32.95], [-4.88, 9.56, 33.1], [-9.78, 6.09, 32.5], [1.74, 2.63, 32.13], [-6.55, 9.73, 31.18], [-6.57, 7.21, 31.04], [-8.47, 5.72, 30.82], [-0.14, 1.28, 30.74], [2.16, 2.97, 29.81], [-6.31, 8.65, 29.25], [3.75, 5.31, 28.72], [-9.27, 6.61, 28.98], [-7.19, 6.75, 28.45], [-4.48, 9.94, 28.66]], "largest_force_eV_per_A": 0.062}, "run_times": ["structure search with the learned potential PET-MAD and D3 (228 atoms): 755 s on 16 vCPUs (AMD EPYC).", "r²SCAN+rVV10 potentials and edges of a bulk crystal in our DFT code (11 atoms): 6 s on 16 vCPUs (AMD EPYC).", "HSE06 band edges of a bulk crystal in our DFT code (11 atoms): 14 s on 16 vCPUs (Intel Xeon).", "r²SCAN+rVV10 relaxation of a slab in our DFT code, 3 runs (96 to 228 atoms): 213 to 2,277 s each on 16 vCPUs (Intel Xeon).", "r²SCAN+rVV10 single point of a slab in our DFT code (228 atoms): 934 s on 60 vCPUs (Intel Xeon).", "r²SCAN+rVV10 single point of a slab in our DFT code, 2 runs (96 to 132 atoms): 245 to 496 s each on 16 vCPUs (Intel Xeon)."]}